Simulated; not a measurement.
{"formula": "Li3AtBr2", "space_group": "Cc", "property": "Bader charges", "method": {"name": "r²SCAN+rVV10, with Bader's analysis of the density", "program": "our DFT code", "known_error": "In our tests on over 100 crystals, our DFT code's and VASP's mean charges of an element differed by 0.01 e in the median, and by about 0.3 e at most, in perchlorates, where our DFT code's match a calculation with all the electrons."}, "notes": ["A Bader charge is not an oxidation state: in a salt it's usually smaller, and in an alloy it also counts how the atoms share the space.", "Our own script averages the atoms' charges, and gives any maximum of the density on a bond between two like atoms of a non-metal or metalloid to those atoms.", "The values leave out spin–orbit coupling.", "The remaining notes are on the crystal's structure and ground state.", "Nearly all the compounds of At from which the hull is built are copies of like elements' compounds, so a missing competing phase is likelier than usual.", "Spin–orbit coupling, left out unless a result names it, is strong in At. In our r²SCAN tests it raised four astatides' formation energies by 0.2 eV per At atom, lowered KAtF₄'s by as much, and narrowed the astatides' gaps by up to 0.9 eV.", "The gap in r²SCAN+rVV10 is typically 20 to 30% too narrow, by our tests.", "With spin–orbit coupling a gap in r²SCAN+rVV10 is usually too narrow, so it needn't be nearer the real one than the gap without."], "values": {"mean_charges_e": {"Li": 0.89, "At": -0.85, "Br": -0.92}, "mean_basin_volumes_Å3": {"Li": 4.0, "At": 61.0, "Br": 46.8}}, "structure": {"cell": {"a": 7.428, "b": 12.855, "c": 7.401, "beta": 109.32}, "sites": [["Li", "4a", 0, 0.0823, 0], ["Li", "4a", 0.0443, 0.2312, 0.5028], ["Li", "4a", 0.0504, 0.4, 0.0355], ["At", "4a", 0.4049, 0.0883, 0.1338], ["Br", "4a", 0.4048, 0.2558, 0.6389], ["Br", "4a", 0.4064, 0.4186, 0.138]], "relaxed_in": "r²SCAN+rVV10", "starting_structure": "a guess, made by putting other elements into another crystal's structure, with its cell estimated from like compounds, by learned potentials and a fit to DFT's volumes"}, "ground_state": {"method": "r²SCAN+rVV10", "program": "our DFT code", "energy_above_hull_meV_per_atom": 24, "magnetic_order": "none"}, "run_times": {"this_property": ["Our DFT code, r²SCAN+rVV10 single point with Bader charges (12 atoms, 5×5×5 k-mesh): 19 s on 16 vCPUs (Intel Xeon)."]}}